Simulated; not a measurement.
{"reaction": "Ir(acac)(CO)2 + Si2H6 → Ir(SiH3)2(acac)(CO)2", "what": "Oxidative addition in the gas: the metal inserts into the Si–SiH3 bond of Si2H6.", "abbreviations": {"acac": "acetylacetonate, C5H7O2"}, "about": "One reaction of two uncharged molecules in the gas. The first is a precursor for atomic layer or chemical vapour deposition, a fragment of one or the product of its earlier exchanges, and the other a co-reactant, etchant, by-product or radical that it may meet. Such reactions run where doses overlap, and are only analogues of those on a surface. The reaction was listed by rule, so the same pair may react faster in another way, and its molecules may never have been made. Each is taken as a monomer, though some, such as BH3 and many of Al's, dimerise. Formulas show which atoms are joined, and no multiple bonds.", "method": {"program": "PySCF 2.15.1, in Gaussian basis sets with density fitting. Elements beyond Kr have scalar-relativistic core potentials, and lighter ones no relativity.", "search": "The learned potential OrbMol-v2 searched each molecule's shapes, conformers and spins. It sought the path from random guesses with the bonds half made, and by drawing the free molecules together, and followed each saddle down on both sides. Isomers of one complex are taken to interconvert freely.", "structures": "The lowest few forms of each molecule and the lowest path's saddles were relaxed in ωB97X-D3(BJ), in def2-TZVP with def2-SVP on C and H. So were that path's intermediates, and the reactants' complex and the deepest one where the potential binds them by over 34 kJ/mol, in one whole spin. That functional also gave the harmonic vibrations (by finite differences), the dipoles, the Mayer bond orders and the Hirshfeld charges, whose free atoms are spherical, spin-restricted Hartree–Fock ones.", "energies": "Single points on those structures in def2-TZVPD, with no counterpoise correction. ωB97M-V is the main method, and each molecule has the spin that is lowest in it. Open shells are unrestricted, and so is a singlet saddle, pair's complex or molecule with a partly filled d shell, where ωB97X-D3(BJ) finds that lower. Those states were tested for stability only in that functional, from which the others start. The d⁰ molecules of Cr, Ru and Os were tested too, unless a doubt says otherwise, but are taken as open shells only where all four functionals prefer that by 8 kJ/mol or more, since exact exchange favours it. Other singlet molecules are restricted and untested. r²SCAN has no exact exchange, and usually puts barriers too low. Spin–orbit coupling is left out, but for the levels of free O, OH and halogen atoms, which are from separate first-order PBE0 runs in our DFT code.", "thermal_terms": "Ideal gases at 1 bar, of rigid rotors with unscaled harmonic vibrations, each in one conformer. The entropy of modes under about 100 cm⁻¹ is damped by Grimme's formula. All the methods share these terms.", "rates": "Transition-state theory from the free reactants over each saddle, with Eckart's tunnelling. That is in series with their meeting, as hard spheres 5 Å across, and with the products' parting, by detailed balance with such a meeting (or for a single product, with its falling apart at kT/h). They're forward rates, in the limit of high pressure, with any complex in a steady state. An error of 10 kJ/mol changes one eightfold at 300 °C. The shared entropies' error can be tenfold too, and isn't in the spread."}, "known_errors": ["Against measurements on small molecules, ωB97M-V missed three of our five marks. Its reaction enthalpies are off by 7 kJ/mol on average (8%) in 27 cases with no transition metal, which passed, and by 20 (24%) in 14 with one, which missed. Its 16 rates of abstraction are off threefold on average, which passed. Its 12 other rates are off twentyfold, and their changes between like cases by 106%, which missed. The worst are its only two of transition metals: Ti(NMe2)4 with NH3 is ten million times too slow, for no known reason, and Fe(CO)4 with H2, which changes spin, 20,000 times too fast. Its 20 activation energies are off by 7 kJ/mol (42%), which missed. In that order CCSD(T), which lacks that Ti case, is off by 6%, 16%, elevenfold, eightfold and 21%. Four more cases have no calculated rate. Nearly all the rates are of silanes and germanes, and none is of Mo, W, Ru, Rh or Ir, nor of an exchange between centres, a silylation, an addition to an oxo or a transfer of O.", "In 47 random cases with a rate, most of them small, a separate search from other random starts gave one over ten times higher in 1 (2%), by 300,000 times, and over ten times lower in 2.", "DFT refines only the potential's lowest saddle for a stage, unless that fails. "], "molecules": {"Ir(acac)(CO)2": {"spin": "singlet", "charges_e": ["Ir +0.09"], "dipole_D": 4.24, "symmetry_number": 2}, "Si2H6": {"spin": "singlet", "reacting_bonds": ["Si–Si 2.33 Å, order 0.95"], "charges_e": ["Si +0.20"], "dipole_D": 0.0, "symmetry_number": 6}, "Ir(SiH3)2(acac)(CO)2": {"spin": "singlet", "reacting_bonds": ["Ir–Si 2.36 Å, order 0.88", "Ir–Si 2.40 Å, order 0.82"], "charges_e": ["Ir +0.10"], "dipole_D": 3.92, "symmetry_number": 1}}, "the_parted_bond_in_the_product": "Si–Si 3.14 Å, order 0.13", "reaction_enthalpy_at_298_K_kJ_mol": {"ωB97M-V": -80.2, "PW6B95-D3(BJ)": -56.1, "PBE0-D3(BJ)": -61.7, "r²SCAN-D4": -60.1, "range": "24.1 kJ/mol, 37% of their mean size", "signs": "agree"}, "of_which_zero_point_kJ_mol": 4.3, "reaction_entropy_at_298_K_J_mol_K": -153.1, "ωB97M-V_reaction_free_energy_at_1_bar_kJ_mol": {"100 °C": -22.2, "200 °C": -5.9, "300 °C": 10.3, "400 °C": 26.5}, "paths": [{"whole_spin": "singlet", "tries": 176, "path": "The lowest found. A lower one may exist.", "stages": [{"saddle_between": "the reactants' complex and the product, by descents in DFT", "imaginary_mode_cm-1": "235i", "enthalpy_over_the_free_reactants_at_298_K_kJ_mol": {"ωB97M-V": 71.3, "PW6B95-D3(BJ)": 72.5, "PBE0-D3(BJ)": 69.2, "r²SCAN-D4": 69.9, "range": "3.3 kJ/mol, 5% of their mean size", "signs": "agree"}, "of_which_zero_point_kJ_mol": 4.2, "entropy_at_298_K_J_mol_K": -168.3, "parting": ["Si–Si 2.45 Å, order 0.85"], "forming": ["Ir–Si 2.86 Å, order 0.17", "Ir–Si 2.60 Å, order 0.35"], "charge_on_the_first_reactants_atoms_e": 0.15, "structure_Å": "Ir 0.00 0.00 0.00; C 0.43 -4.29 0.93; H -0.55 -4.64 0.57; H 1.16 -4.49 0.12; H 0.71 -4.84 1.83; C 0.35 -2.80 1.16; O 0.10 -2.12 0.12; C 0.52 -2.30 2.46; H 0.70 -3.02 3.26; C 0.48 -0.94 2.82; C 0.67 -0.55 4.27; H 1.53 0.14 4.34; H -0.22 0.00 4.61; H 0.85 -1.42 4.92; O 0.30 0.05 2.04; C -0.20 -0.06 -1.85; O -0.33 -0.13 -2.98; C 0.82 1.66 -0.14; O 1.32 2.69 -0.20; Si -2.59 -1.21 0.11; H -2.49 -2.06 1.33; H -2.15 -1.96 -1.09; H -4.03 -0.91 -0.12; Si -2.24 1.16 0.63; H -2.71 1.88 -0.59; H -1.42 2.08 1.46; H -3.44 0.98 1.51"}]}], "rates": {"°C": [100, 200, 300, 400], "log10_rate_constant_cm3_per_molecule_and_s": {"ωB97M-V": [-25.3, -23.0, -21.6, -20.5], "PW6B95-D3(BJ)": [-25.4, -23.2, -21.7, -20.6], "PBE0-D3(BJ)": [-25.0, -22.8, -21.4, -20.3], "r²SCAN-D4": [-25.1, -22.9, -21.4, -20.4], "range": [0.4, 0.4, 0.3, 0.3]}, "ωB97M-V_log10_chance_per_collision": [-15.7, -13.6, -12.1, -11.1], "ωB97M-V_limited_at_300_°C_by": "a saddle", "ωB97M-V_tunnelling_factor_at_the_highest_saddle": [1.0, 1.0, 1.0, 1.0]}, "doubts": ["A single product has to lose its energy in collisions, so at a reactor's low pressure the rate can be far lower, or the product may fall apart in another way."], "run_times": ["search over shapes, conformers and spins, with the learned potential OrbMol-v2, 2 runs (8 to 19 atoms): 16 to 107 s each on 4 vCPUs (AMD EPYC, Intel Xeon).", "ωB97X-D3(BJ) relaxations and vibrations, and single points in four functionals, in PySCF, 2 runs (19 to 27 atoms): 1,615 to 7,143 s each on 16 vCPUs (AMD EPYC).", "ωB97X-D3(BJ) relaxations and vibrations, and single points in four functionals, in PySCF (8 atoms): 60 s on 4 vCPUs (AMD EPYC).", "search over shapes, conformers and spins, with the learned potential OrbMol-v2 (27 atoms): 165 s on 16 vCPUs (AMD EPYC).", "search for a reaction's path, with the learned potential OrbMol-v2, 2 runs (27 atoms): 1,642 to 3,048 s each on 16 vCPUs (AMD EPYC).", "ωB97X-D3(BJ) saddle search and vibrations, and single points in four functionals, in PySCF (27 atoms): 9,415 s on 16 vCPUs (Intel Xeon)."]}